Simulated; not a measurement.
{"series": "On bare monoclinic ZrO₂(-111), a compound of C hands one Cl to one Zr atom, while the rest of it bonds to an O atom", "what_changes": "the ligands that stay", "about": "These values are gathered from the members' own records, and the series may have further members that aren't given here. A pair of members is compared in the methods that have both. The methods disagree on it if two put it in opposite orders, each by more than any stated margin, and it's otherwise too close to tell if one is within that margin. Signs are counted likewise. A percentage is null where the mean size is within the margin. Agreement between methods doesn't show that they're right.", "quantities": [{"quantity": "the adsorption energy, in eV", "methods_and_checks": ["A model of a step in thermal atomic layer etching. Materials and reagents are varied systematically, so this pair needn't be a known or workable etch. A star marks what is bound to the surface. Each gas is the one written molecule, though some would condense or form dimers, as those of Al and Ga do strongly. Plane-wave PAW DFT on slabs in the DFT code, with no zero-point terms. A learned potential proposed the structures, r²SCAN+rVV10 converged them, and any other method is a single point on those. This sort of step hasn't been checked against measurements on surfaces. RPBE has no dispersion term, so can put a state that dispersion binds, as it does a large adsorbed molecule, far too high. The methods' agreement is therefore also counted without it. A search with twice the effort and another seed led DFT to a highest saddle or a product over 0.1 eV lower in 8 of 28 repeated cases (by up to 1.19 eV), and to another sort of outcome in 3. On bare oxides alone, it found a lower one in 4 of 7. Products in which the halogen has also taken the site of one of the surface's O weren't sought, so the series leave out the few that turned up. "], "members": [{"member": "CCl₄", "note": "O* + CCl₄ → O–CCl₃* + Cl*. The ligand lands beside the reacting atom. Its own record lists a doubt.", "r²SCAN+rVV10": -0.81, "HSE06-D3(BJ)": -0.88, "rev-vdW-DF2": -0.65, "RPBE": 0.35}, {"member": "COCl₂", "note": "O* + COCl₂ → O–COCl* + Cl*. Its own record lists a doubt. ", "r²SCAN+rVV10": -0.88, "HSE06-D3(BJ)": -0.86, "rev-vdW-DF2": -0.7, "RPBE": 0.19, "ωB97M-V": -0.91}], "agreement": {"margin": 0.03, "all methods but RPBE": {"on_each_member's_sign": {"agree": 2, "disagree": 0}, "on_each_pair's_order": {"agree": 0, "disagree": 0, "too_close_to_tell": 1}}, "all methods": {"on_each_member's_sign": {"agree": 0, "disagree": 2}, "on_each_pair's_order": {"agree": 0, "disagree": 0, "too_close_to_tell": 1}}, "HSE06-D3(BJ) against r²SCAN+rVV10": {"on_each_member's_sign": {"agree": 2, "disagree": 0}, "on_each_pair's_order": {"agree": 0, "disagree": 0, "too_close_to_tell": 1}, "mean_difference": -0.025, "mean_absolute_difference_as_percent_of_the_mean_size": 5.3, "mean_absolute_difference_in_changes_between_members_as_percent_of_their_mean_size": 128.6}, "rev-vdW-DF2 against r²SCAN+rVV10": {"on_each_member's_sign": {"agree": 2, "disagree": 0}, "on_each_pair's_order": {"agree": 1, "disagree": 0}, "mean_difference": 0.17, "mean_absolute_difference_as_percent_of_the_mean_size": 20.1, "mean_absolute_difference_in_changes_between_members_as_percent_of_their_mean_size": 28.6}, "RPBE against r²SCAN+rVV10": {"on_each_member's_sign": {"agree": 0, "disagree": 2}, "on_each_pair's_order": {"agree": 1, "disagree": 0}, "mean_difference": 1.12, "mean_absolute_difference_as_percent_of_the_mean_size": 132.0, "mean_absolute_difference_in_changes_between_members_as_percent_of_their_mean_size": 128.6}}}, {"quantity": "the reaction energy, in eV", "methods_and_checks": ["A model of a step in thermal atomic layer etching. Materials and reagents are varied systematically, so this pair needn't be a known or workable etch. A star marks what is bound to the surface. Each gas is the one written molecule, though some would condense or form dimers, as those of Al and Ga do strongly. Plane-wave PAW DFT on slabs in the DFT code, with no zero-point terms. A learned potential proposed the structures, r²SCAN+rVV10 converged them, and any other method is a single point on those. This sort of step hasn't been checked against measurements on surfaces. RPBE has no dispersion term, so can put a state that dispersion binds, as it does a large adsorbed molecule, far too high. The methods' agreement is therefore also counted without it. A search with twice the effort and another seed led DFT to a highest saddle or a product over 0.1 eV lower in 8 of 28 repeated cases (by up to 1.19 eV), and to another sort of outcome in 3. On bare oxides alone, it found a lower one in 4 of 7. Products in which the halogen has also taken the site of one of the surface's O weren't sought, so the series leave out the few that turned up. "], "members": [{"member": "CCl₄", "note": "O* + CCl₄ → O–CCl₃* + Cl*. It's to the lowest product that was found, and not the path's own. In that product the ligand is mainly on another metal atom than the reacting one. Its own record lists a doubt.", "r²SCAN+rVV10": -3.32, "HSE06-D3(BJ)": -3.38, "rev-vdW-DF2": -2.86, "RPBE": -1.36}, {"member": "COCl₂", "note": "O* + COCl₂ → O–COCl* + Cl*. Its own record lists a doubt.", "r²SCAN+rVV10": -2.94, "HSE06-D3(BJ)": -3.07, "rev-vdW-DF2": -2.51, "RPBE": -1.42, "ωB97M-V": -3.07}], "agreement": {"margin": 0.03, "all methods but RPBE": {"on_each_member's_sign": {"agree": 2, "disagree": 0}, "on_each_pair's_order": {"agree": 1, "disagree": 0}}, "all methods": {"on_each_member's_sign": {"agree": 2, "disagree": 0}, "on_each_pair's_order": {"agree": 0, "disagree": 1}}, "HSE06-D3(BJ) against r²SCAN+rVV10": {"on_each_member's_sign": {"agree": 2, "disagree": 0}, "on_each_pair's_order": {"agree": 1, "disagree": 0}, "mean_difference": -0.095, "mean_absolute_difference_as_percent_of_the_mean_size": 3.0, "mean_absolute_difference_in_changes_between_members_as_percent_of_their_mean_size": 18.4}, "rev-vdW-DF2 against r²SCAN+rVV10": {"on_each_member's_sign": {"agree": 2, "disagree": 0}, "on_each_pair's_order": {"agree": 1, "disagree": 0}, "mean_difference": 0.445, "mean_absolute_difference_as_percent_of_the_mean_size": 14.2, "mean_absolute_difference_in_changes_between_members_as_percent_of_their_mean_size": 7.9}, "RPBE against r²SCAN+rVV10": {"on_each_member's_sign": {"agree": 2, "disagree": 0}, "on_each_pair's_order": {"agree": 0, "disagree": 1}, "mean_difference": 1.74, "mean_absolute_difference_as_percent_of_the_mean_size": 55.6, "mean_absolute_difference_in_changes_between_members_as_percent_of_their_mean_size": 115.8}}}]}